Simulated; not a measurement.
{"material": "P2₁2₁2₁ Tl₂S₅(001) on P4₂/mnm SnO₂(110)", "family": "junctions of semiconductors and insulators", "design": {"substrate": "SnO2", "film": "Tl2S5", "fit": 1}, "method": "Our DFT code. r²SCAN+rVV10 with PAW at 480 eV and a dipole correction, on two stoichiometric slabs that meet at one interface, in vacuum. A metal's slab is about 12 Å thick, and another's about 18 to 22 Å, or less in the densest crystals. The learned potential PET-MAD, with D3, thins the strained film, relaxes each slab's far face, and searches the placings of a few stored endings. It moves a magnetic metal, and some other magnets, only as a whole, and those thin as a usual metal does. For up to three pairs of endings, DFT then relaxes up to 6 Å on each side of the interface, with the rest of the film rigid, and the same atoms of each slab alone. The values are those of the pair with the highest work of separation less the cost of its two cuts, which is the potential's less what the bare slabs gain in DFT. Band edges are the unstrained bulk crystals' in HSE06, plus spin–orbit shifts from r²SCAN in VASP where an element is as heavy as Cu (in a magnet, only with Se, Br, Te or I). They are lined up by the atoms' potentials in each slab's middle, and followed to the interface along any field there. Where a metal's carriers enter r²SCAN's own bands, they are read just behind the relaxed atoms. The crystals were relaxed once beforehand in VASP's r²SCAN+rVV10, and PET-MAD ranked their faces.", "check_against_measurements": {"summary": "The valence offsets were compared with published measurements on 103 pairs, whatever face was measured, and the conduction offsets on 40, many of them derived from measured gaps. They were 0.91 and 0.93 eV off (root mean square). Half of the valence offsets were within 0.38 eV, but 19 missed by over 1 eV, and the worst by 3.9 eV. Sorted afterwards, those with a face that is said to be made neutral by a partly filled plane, or with a warning of a field, did no better than predicting no change, and those with a gap of over 6 eV were about 1.2 eV off. The work and the dipole are unchecked. About a fifth of the library was added after this comparison: most of its magnets, ordered alloys and semimetals, every crystal of over 24 atoms, and those with Pr, Nd or a noble gas.", "properties": {"valence offset": {"bar": "missed, with a mean error in a change of 0.92 eV, against a bar of 0.35 and 1.76 for predicting no change", "least_change_taken_as_resolved": "0.95 eV"}, "conduction offset": {"bar": "missed, with a mean error in a change of 0.70 eV, against a bar of 0.35 and 1.42 for predicting no change", "least_change_taken_as_resolved": "0.95 eV"}}}, "no_result": "The band edges of bulk Tl₂S₅ couldn't be calculated, so no DFT was run on the interface. The electrons did not reach self-consistency.", "run_times": ["structure search with the learned potential PET-MAD and D3 (114 atoms): 405 s on 16 vCPUs (Intel Xeon).", "r²SCAN+rVV10 potentials and edges of a bulk crystal in our DFT code, 2 runs (6 to 28 atoms): 6 to 10 s each on 16 vCPUs (AMD EPYC, Intel Xeon).", "HSE06 band edges of a bulk crystal in our DFT code (6 atoms): 5 s on 16 vCPUs (AMD EPYC).", "HSE06 band edges of a bulk crystal in our DFT code (28 atoms): 12 s on 60 vCPUs (AMD EPYC)."]}